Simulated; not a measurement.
{"formula": "Sr2NpTe4", "space_group": "Pbam", "property": "orbital make-up of the electronic states", "method": {"name": "r²SCAN+rVV10, with Löwdin's projections of the states", "program": "our DFT code", "known_error": "In our tests on 61 crystals, our DFT code and VASP agreed within 0.05 eV on a centre and 1 point on a share nine times in ten, but another choice of orbitals often changes a share by 10 to 60% of itself, and typically moves a centre by 0.1 eV, or by 0.3 for an early metal's d and 0.7 for a metal's p."}, "notes": ["Our DFT code projects the states on free atoms' orbitals, made orthogonal by Löwdin's method, and our own script averages over energy, so counts and shares are approximate.", "A shell's centre is the mean energy of the middle 80% of its filled states, over all its element's atoms, and its marks are the means around their 10% and 90% points. Its count includes its share of the bonds, so a formally empty shell has one too.", "Energies are from the valence-band top, and states are counted down to −12 eV, or −17 for Np 6d, Te 5s and Te 5p. A shell may have gaps between its marks, so its centre is a mean and needn't be a level. Weight in a distant band can pull a mark far out, and the centre too.", "In reality the 5f states of Np are much changed by spin–orbit coupling and by correlation, which are left out, so their figures are only a rough guide.", "The shares of the highest filled and the lowest empty state are means over any states that are degenerate with them. Those within 0.3 eV can differ, since a flatter band nearby can outweigh that state.", "The rest of the states lies in shells that aren't named, such as most elements' outer s, or in no orbital, as between the atoms. Most metals' empty p shells aren't projected on, so their neighbours' counts and shares take in part of that weight.", "The empty d shell of Sr is projected on for the shares, and not for the counts.", "The d shells of Sr and Np are wide enough to take in part of the neighbours' states, so their weight in the filled states can be too high.", "These states are calculated without spin–orbit coupling, which would split Te 5p.", "The remaining notes are on the crystal's structure and ground state.", "A partly filled 5f shell has several states in r²SCAN, and a calculation can end in one that is up to 0.1 eV per atom above the lowest, with another gap and another ranking of the magnetic orders.", "The ground state's moments on neptunium are the spins alone, without the orbital moments that spin–orbit coupling brings. The real moments on neptunium, and their order, may be quite different, or they may vanish.", "Spin–orbit coupling, which is left out, splits the 5f bands of neptunium, and may change the band gap markedly.", "With moments on an open 5f shell, the gap in r²SCAN+rVV10 was typically one to two thirds of HSE06's in our tests, both without spin–orbit coupling, which may narrow them.", "r²SCAN+rVV10 can choose the wrong magnetic order, or give one to a crystal that really has none."], "structure": {"cell": {"a": 8.256, "b": 13.433, "c": 4.653}, "sites": [["Sr", "4g", 0.0936, 0.3169, 0], ["Np", "2b", 0, 0, 0.5], ["Te", "4g", 0.237, 0.0498, 0], ["Te", "4h", 0.1271, 0.7906, 0.5]], "relaxed_in": "r²SCAN+rVV10", "starting_structure": "a guess, made by putting other elements into a known structure and scaling its cell"}, "values": {"filled_shells": {"Np 6d": {"electrons_per_atom": 2.3, "centre_eV": null, "lower_mark_eV": null, "upper_mark_eV": -0.8}, "Np 5f": {"electrons_per_atom": 4.0, "centre_eV": -0.71, "lower_mark_eV": -1.4, "upper_mark_eV": -0.2}, "Te 5s": {"electrons_per_atom": 1.8, "centre_eV": -9.82, "lower_mark_eV": -10.2, "upper_mark_eV": -9.3}, "Te 5p": {"electrons_per_atom": 4.9, "centre_eV": -1.4, "lower_mark_eV": -2.6, "upper_mark_eV": -0.3}}, "shares_within_0.3_eV_of_the_valence_band_top_percent": {"Te 5p": 68, "Np 5f": 24, "Sr 4d": 5, "Np 6d": 1, "the rest": 2}, "shares_within_0.3_eV_of_the_conduction_band_bottom_percent": {"Np 5f": 75, "Te 5p": 18, "Sr 4d": 3, "Np 6d": 2, "Te 5s": 1, "the rest": 2}, "shares_of_the_highest_filled_state_percent": {"Te 5p": 74, "Np 5f": 20, "Sr 4d": 4, "the rest": 1}, "shares_of_the_lowest_empty_state_percent": {"Np 5f": 70, "Te 5p": 21, "Sr 4d": 6, "Np 6d": 1, "Te 5s": 1, "the rest": 2}}, "ground_state": {"method": "r²SCAN+rVV10", "program": "our DFT code", "energy_above_hull_meV_per_atom": null, "magnetic_order": "antiferromagnetic"}, "notes_on_the_results": {"notes": ["Part of Np 6d lies far down, among the s bands, which pull its lower mark down to −9.8 eV, and can pull its centre too, which comes out at −2.72 eV, so neither is given as a value.", "The remaining notes are on the crystal's structure and ground state.", "The f electrons can settle in several states here, and a plain start needn't reach the lowest. So after a first relaxation and search of the magnetic orders, our DFT code searched for it, on coarse settings and with no symmetry imposed. The r²SCAN+rVV10 structure and order were then found again, starting from that search's orbitals. A lower state may still exist, as in a larger cell. The crystal isn't compared with competing phases, since their orbitals weren't searched in that way. The ground state wasn't run with spin–orbit coupling."]}, "run_times": {"this_property": ["Our DFT code, r²SCAN+rVV10 single point with density of states, 2 runs (28 atoms, 3×3×3 k-mesh, 210-point k-mesh for the density of states, spin-polarised): 13 to 15 min each on 16 vCPUs (Intel Xeon).", "Of these, the runs added for the analysis of the shells (methods run: r²SCAN+rVV10) used 3.5 vCPU-hours.", "Of these, the runs added for the analysis of the band edges (methods run: r²SCAN+rVV10) used 4.1 vCPU-hours.", "A calculation may also rest on runs that weren't added for it."]}}